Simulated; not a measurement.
{"formula": "Ca6Ir5Al7", "space_group": "P6_3/mcm", "property": "Bader charges", "method": {"name": "r²SCAN, with Bader's analysis of the density", "program": "our DFT code", "known_error": "In our tests on over 100 crystals, our DFT code's and VASP's mean charges of an element differed by 0.01 e in the median, and by about 0.3 e at most, in perchlorates, where our DFT code's match a calculation with all the electrons."}, "notes": ["Sites are numbered by element in the order of the structure's list, and are given only where an element's atoms differ by 0.05 e or more.", "A Bader charge is not an oxidation state: in a salt it's usually smaller, and in an alloy it also counts how the atoms share the space.", "Our own script averages the atoms' charges, and gives any maximum of the density on a bond between two like atoms of a non-metal or metalloid to those atoms.", "Electrons between the atoms, as in an electride, count as an atom's unless the density has a maximum there.", "The values leave out spin–orbit coupling."], "caution": "The crystal's structure or ground state is in some doubt; see the notes after the results.", "values": {"mean_charges_e": {"Ca": 1.31, "Ir": -3.27, "Al": 1.21}, "charges_of_unlike_sites_e": {"Ir1": -4.04, "Ir2": -2.75, "Al1": 1.39, "Al2": 1.18}, "mean_basin_volumes_Å3": {"Ca": 13.0, "Ir": 35.0, "Al": 11.7}}, "structure": {"cell": {"a": 9.485, "c": 8.593}, "sites": [["Ca", "12k", 0.3282, 0, 0.0559], ["Ir", "4d", "1/3", "2/3", 0], ["Ir", "6g", 0.8235, 0, 0.25], ["Al", "2b", 0, 0, 0], ["Al", "12j", 0.1783, 0.6848, 0.25]], "relaxed_in": "r²SCAN", "starting_structure": "a guess, made by putting other elements into another crystal's structure, and relaxing or resizing it with learned potentials"}, "ground_state": {"method": "r²SCAN", "program": "our DFT code", "energy_above_hull_meV_per_atom": 13, "magnetic_order": "none"}, "notes_on_the_results": {"notes": ["The remaining notes are on the crystal's structure and ground state.", "Spin–orbit coupling takes the ground state's density of states at the Fermi level from 0.73 to 0.57 per eV per atom. So large a change may come from a sharp peak, and is then unreliable."]}, "run_times": {"this_property": ["Our DFT code, r²SCAN single point with Bader charges (36 atoms, 162 k-points): 32 s on 16 vCPUs (AMD EPYC)."]}}